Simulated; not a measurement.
{"material": "P4₂/nmc HfO₂(101) on P6₃/mmc InSe(0001)", "family": "junctions of semiconductors and insulators", "design": {"substrate": "InSe", "film": "HfO2 P4_2/nmc", "fit": 1}, "method": "One abrupt interface between two stoichiometric slabs in vacuum, at 0 K, with the film strained to the substrate. Indices are on the axes of each space group's standard setting. Each crystal was relaxed beforehand in r²SCAN+rVV10 in VASP. The learned potential PET-MAD ranked its faces and endings, and with D3 chose the arrangement, and but for magnetic metals and some other magnets set the film's thinning and inner displacements and each slab's far face, which DFT holds as they are. r²SCAN+rVV10 in our DFT code (PAW, 480 eV, dipole correction) relaxed up to 6 Å on each side of the interface, and the same atoms of each slab alone, for up to three pairs of endings. The values are those of the pair with the highest work of separation less the cost of its two cuts, which is the potential's less what the bare slabs gain in DFT. Band edges are those of the unstrained bulk crystals in HSE06, plus any spin–orbit shift from r²SCAN in VASP, lined up by the atoms' potentials in each slab's middle, and followed to the interface along any field there.", "check_against_measurements": {"summary": "The valence offsets were compared with published measurements on 103 pairs, whatever face was measured, and the conduction offsets on 40, many of them derived from measured gaps. They were 0.91 and 0.93 eV off (root mean square). Half of the valence offsets were within 0.38 eV, but 19 missed by over 1 eV, and the worst by 3.9 eV. Sorted afterwards, those with a face that is said to be made neutral by a partly filled plane, or with a warning of a field, did no better than predicting no change, and those with a gap of over 6 eV were about 1.2 eV off. The work and the dipole are unchecked. About a fifth of the library was added after this comparison: most of its magnets, ordered alloys and semimetals, every crystal of over 24 atoms, and those with Pr, Nd or a noble gas.", "properties": {"valence offset": {"bar": "missed, with a mean error in a change of 0.92 eV, against a bar of 0.35 and 1.76 for predicting no change", "least_change_taken_as_resolved": "0.95 eV"}, "conduction offset": {"bar": "missed, with a mean error in a change of 0.70 eV, against a bar of 0.35 and 1.42 for predicting no change", "least_change_taken_as_resolved": "0.95 eV"}}}, "warnings": ["Nothing tests how far the two crystals would react in time, or whether this interface could be grown. Other faces, endings or oxygen contents can give very different values."], "substrate": {"formula": "InSe", "space_group": "P6_3/mmc", "lattice_lengths_A": [4.026, 4.026, 16.911], "face": "(0001)", "cells_in_the_ending": 1, "outer_planes_before_relaxing": "Se, In at 1.3 Å", "on_the_relaxed_bare_face": "each element's outermost atom lies at a depth of 0.0 Å for Se and 1.3 Å for In", "hse06_gap_eV": 1.12, "r2scan_rvv10_gap_without_spin_orbit_coupling_eV": 0.81, "spin_orbit_coupling_included": true, "bare_ionisation_energy_eV": 5.69, "bare_electron_affinity_eV": 4.57}, "film": {"formula": "HfO2", "space_group": "P4_2/nmc", "lattice_lengths_A": [3.564, 3.564, 5.152], "face": "(101)", "cells_in_the_ending": 1, "outer_planes_before_relaxing": "O₂, Hf₂ at 0.9 Å, O₂ at 1.6 Å, O₂ at 3.1 Å", "on_the_relaxed_bare_face": "each element's outermost atom lies at a depth of 0.0 Å for O and 0.7 Å for Hf", "note": "The lattice lengths are the unstrained crystal's, and the bare levels the strained film's.", "hse06_gap_eV": 6.3, "r2scan_rvv10_gap_without_spin_orbit_coupling_eV": 5.16, "spin_orbit_coupling_included": true, "bare_ionisation_energy_eV": 8.17, "bare_electron_affinity_eV": 1.87}, "fit": "2 cells of HfO₂(101) on 3 of InSe(0001), with [1-1-1] along [1-100], in 42.1 Å² and 120 atoms; the film is strained by −2.2% and −3.6% in the plane and +5.8% along its normal", "values": {"valence_offset_eV": -2.16, "conduction_offset_eV": 3.03, "work_of_separation_J_per_m2": 0.35, "shortest_distance_across_A": 3.09, "interface_dipole_eV": 0.32, "alignment": "straddling (type I), with the lower conduction edge in InSe and the higher valence edge in InSe"}, "standard_errors": {}, "definitions": {"valence_offset_eV": "The film's valence edge less the substrate's.", "conduction_offset_eV": "The film's conduction edge less the substrate's.", "work_of_separation_J_per_m2": "The energy to part the interface into two relaxed slabs, with the film still strained.", "shortest_distance_across_A": "The shortest distance between an atom of the substrate and one of the film.", "interface_dipole_eV": "How far joining raises the film's levels against the substrate's, from where a common vacuum level puts them."}, "search": ["the learned potential PET-MAD, with D3's dispersion, relaxed 32 placings, and has a work of separation of 0.34 J/m² for this one", "InSe ends, before relaxing and in one cell of its face, in Se, In at 1.3 Å", "HfO₂ ends, before relaxing and in one cell of its face, in O₂, Hf₂ at 0.9 Å, O₂ at 1.6 Å, O₂ at 3.1 Å"], "other_endings": [], "bonding": "shortest distance across 3.09 Å (O–Se, the film's atom first); contacts within 1.17 times their covalent radii and 0.7 Å of both atoms' shortest: Hf–Se 2.4 per nm² at 3.21 Å", "structure": {"cell_A": [[0.0, 6.973, 0.0], [-6.038, -3.486, 0.0], [0.0, 0.0, 60.48]], "symbols": "Se In In Se Se In In Se Se In In Se Se In In Se Se In In Se Se In In Se Se In In Se Se In In Se Se In In Se O O Hf Hf O O O O Hf Hf O O O O Hf Hf O O O O Hf Hf O O O O Hf Hf O O O O Hf Hf O O O O Hf Hf O O O O Hf Hf O O O O Hf Hf O O O O Hf Hf O O O O Hf Hf O O O O Hf Hf O O O O Hf Hf O O O O Hf Hf O O", "substrate_atoms": 36, "positions_from_the_learned_potential_A": [[-4.02, 2.33, 7.59], [-2.01, 1.17, 8.86], [-2.01, 1.16, 11.65], [-4.03, 2.32, 12.92], [-2.01, 1.16, 16.05], [-4.03, 2.32, 17.32], [-4.03, 2.32, 20.11], [-2.01, 1.16, 21.38], [-4.03, 2.32, 24.51], [-2.01, 1.15, 25.77], [-1.99, 1.16, 28.57], [-4.03, 2.32, 29.78], [-6.03, -1.16, 7.59], [-4.02, -2.32, 8.86], [-4.03, -2.32, 11.65], [-6.04, -1.16, 12.92], [-4.03, -2.32, 16.05], [-6.04, -1.16, 17.32], [-6.04, -1.16, 20.11], [-4.03, -2.32, 21.38], [-6.04, -1.16, 24.51], [-4.02, -2.32, 25.77], [-4.04, -2.33, 28.56], [-6.03, -1.17, 29.83], [-2.01, -1.16, 7.59], [-6.03, 1.17, 8.86], [-6.04, 1.16, 11.65], [-2.01, 5.81, 12.92], [-6.04, 1.16, 16.05], [-2.01, 5.81, 17.32], [-2.01, 5.81, 20.11], [-6.04, 1.16, 21.38], [-2.01, 5.81, 24.51], [-0.01, 4.65, 25.77], [-6.03, 1.12, 28.56], [-2.01, 5.79, 29.85], [-2.75, 0.07, 52.89], [-2.86, 3.77, 52.73], [-1.79, 1.93, 52.0], [-4.82, 3.68, 51.96], [-3.73, 1.8, 51.31], [-3.9, -1.42, 51.09], [-4.75, 3.55, 49.86], [-1.92, 2.13, 49.61], [-3.86, -1.48, 49.04], [-3.83, 1.97, 48.88], [-2.75, 0.1, 48.34], [-2.95, 3.92, 48.03], [-3.78, 1.86, 46.78], [-3.99, -1.24, 46.46], [-2.91, 3.84, 45.97], [-2.87, 0.3, 45.73], [-4.8, 3.64, 45.25], [-2.0, 2.28, 44.92], [-2.8, 0.17, 43.68], [-3.01, 4.04, 43.36], [-1.93, 2.15, 42.87], [-4.91, 3.83, 42.63], [-3.83, 1.95, 42.15], [-1.02, 0.58, 41.82], [-4.84, 3.71, 40.58], [-2.04, 2.34, 40.26], [-3.97, -1.29, 39.77], [-3.93, 2.14, 39.53], [-2.85, 0.26, 39.05], [-3.06, 4.12, 38.72], [-3.89, 2.06, 37.47], [-1.04, 0.7, 37.12], [-3.02, 4.03, 36.65], [-2.97, 0.48, 36.38], [-4.91, 3.82, 35.76], [-2.16, 2.44, 35.59], [-2.89, 0.34, 34.33], [-3.04, 4.32, 34.07], [-2.02, 2.37, 33.52], [-5.05, 4.06, 33.56], [-4.0, 2.26, 32.86], [-1.08, 0.78, 32.5], [-5.77, -1.67, 52.89], [-5.88, 2.03, 52.73], [-4.81, 0.19, 52.0], [-1.81, 5.42, 51.96], [-0.72, 3.54, 51.31], [-0.88, 0.33, 51.09], [-1.73, 5.3, 49.86], [-4.94, 0.39, 49.61], [-0.84, 0.26, 49.04], [-0.81, 3.71, 48.88], [-5.77, -1.65, 48.34], [-5.97, 2.18, 48.03], [-0.76, 3.61, 46.78], [-0.97, 0.5, 46.46], [-5.93, 2.1, 45.97], [-5.89, -1.45, 45.73], [-1.78, 5.38, 45.25], [-5.02, 0.53, 44.92], [-5.82, -1.57, 43.68], [-6.03, 2.29, 43.36], [-4.95, 0.41, 42.87], [-1.89, 5.58, 42.63], [-0.81, 3.69, 42.15], [-4.04, -1.16, 41.82], [-1.82, 5.45, 40.58], [-5.06, 0.6, 40.26], [-0.95, 0.46, 39.77], [-0.91, 3.88, 39.53], [-5.87, -1.49, 39.05], [-0.04, 5.86, 38.72], [-0.86, 3.78, 37.46], [-4.14, -1.09, 37.13], [-6.03, 2.29, 36.64], [-6.02, -1.22, 36.44], [-1.92, 5.61, 36.13], [-5.08, 0.75, 35.59], [-5.99, -1.26, 34.38], [-0.23, 5.94, 34.08], [-5.08, 0.6, 33.52], [-2.07, -1.1, 33.05], [-0.95, 3.95, 32.62], [-4.18, -1.0, 32.49]], "relaxed_positions_A": [[-4.02, 2.33, 7.59], [-2.01, 1.17, 8.86], [-2.01, 1.16, 11.65], [-4.03, 2.32, 12.92], [-2.01, 1.16, 16.05], [-4.03, 2.32, 17.32], [-4.03, 2.32, 20.11], [-2.01, 1.16, 21.38], [-4.03, 2.32, 24.51], [-2.01, 1.15, 25.78], [-1.98, 1.16, 28.57], [-4.03, 2.32, 29.77], [-6.03, -1.16, 7.59], [-4.02, -2.32, 8.86], [-4.03, -2.32, 11.65], [-6.04, -1.16, 12.92], [-4.03, -2.32, 16.05], [-6.04, -1.16, 17.32], [-6.04, -1.16, 20.11], [-4.03, -2.32, 21.38], [-6.04, -1.16, 24.51], [-4.02, -2.32, 25.77], [-4.04, -2.31, 28.55], [-6.03, -1.17, 29.83], [-2.01, -1.16, 7.59], [-6.03, 1.17, 8.86], [-6.04, 1.16, 11.65], [-2.01, 5.81, 12.92], [-6.04, 1.16, 16.05], [-2.01, 5.81, 17.32], [-2.01, 5.81, 20.11], [-6.04, 1.16, 21.38], [-2.01, 5.81, 24.51], [-0.01, 4.65, 25.77], [-6.04, 1.13, 28.55], [-2.01, 5.79, 29.85], [-2.75, 0.08, 52.89], [-2.86, 3.78, 52.72], [-1.8, 1.94, 51.99], [-4.83, 3.69, 51.96], [-3.74, 1.81, 51.31], [-3.9, -1.41, 51.08], [-4.75, 3.56, 49.85], [-1.92, 2.14, 49.6], [-3.86, -1.48, 49.03], [-3.83, 1.97, 48.87], [-2.76, 0.1, 48.33], [-2.95, 3.93, 48.02], [-3.78, 1.87, 46.77], [-3.99, -1.24, 46.45], [-2.91, 3.85, 45.96], [-2.87, 0.3, 45.72], [-4.81, 3.65, 45.24], [-2.0, 2.28, 44.92], [-2.8, 0.18, 43.67], [-3.02, 4.04, 43.35], [-1.93, 2.16, 42.86], [-4.91, 3.84, 42.62], [-3.83, 1.95, 42.14], [-1.02, 0.59, 41.82], [-4.84, 3.71, 40.57], [-2.04, 2.35, 40.25], [-3.97, -1.28, 39.76], [-3.93, 2.15, 39.52], [-2.85, 0.26, 39.04], [-3.06, 4.13, 38.71], [-3.89, 2.07, 37.46], [-1.04, 0.71, 37.12], [-3.02, 4.03, 36.64], [-2.97, 0.48, 36.38], [-4.91, 3.83, 35.75], [-2.16, 2.44, 35.59], [-2.89, 0.34, 34.33], [-3.04, 4.32, 34.08], [-2.02, 2.37, 33.52], [-5.04, 4.05, 33.56], [-4.0, 2.26, 32.86], [-1.09, 0.77, 32.5], [-5.77, -1.67, 52.89], [-5.88, 2.03, 52.72], [-4.82, 0.2, 51.99], [-1.81, 5.43, 51.96], [-0.72, 3.55, 51.31], [-0.88, 0.33, 51.08], [-1.74, 5.3, 49.85], [-4.94, 0.4, 49.6], [-0.84, 0.27, 49.03], [-0.82, 3.72, 48.87], [-5.78, -1.64, 48.33], [-5.97, 2.18, 48.02], [-0.76, 3.61, 46.77], [-0.97, 0.5, 46.45], [-5.93, 2.11, 45.96], [-5.89, -1.44, 45.72], [-1.79, 5.39, 45.24], [-5.02, 0.54, 44.92], [-5.82, -1.57, 43.67], [-6.04, 2.3, 43.35], [-4.95, 0.41, 42.86], [-1.89, 5.58, 42.62], [-0.81, 3.7, 42.14], [-4.04, -1.15, 41.82], [-1.82, 5.46, 40.57], [-5.06, 0.61, 40.25], [-0.96, 0.46, 39.76], [-0.92, 3.89, 39.52], [-5.87, -1.48, 39.04], [-0.05, 5.87, 38.71], [-0.86, 3.79, 37.45], [-4.14, -1.09, 37.12], [-6.03, 2.29, 36.63], [-6.02, -1.22, 36.43], [-1.92, 5.62, 36.11], [-5.08, 0.75, 35.59], [-6.0, -1.26, 34.37], [-0.23, 5.94, 34.08], [-5.08, 0.59, 33.51], [-2.07, -1.1, 33.06], [-0.96, 3.96, 32.62], [-4.17, -1.0, 32.49]], "largest_force_eV_per_A": 0.015}, "run_times": ["structure search with the learned potential PET-MAD and D3 (120 atoms): 341 s on 16 vCPUs (AMD EPYC).", "r²SCAN+rVV10 potentials and edges of a bulk crystal in our DFT code, 2 runs (6 to 8 atoms): 4 to 8 s each on 16 vCPUs (AMD EPYC, Intel Xeon).", "HSE06 band edges of a bulk crystal in our DFT code, 2 runs (6 to 8 atoms): 7 to 14 s each on 16 vCPUs (AMD EPYC, Intel Xeon).", "r²SCAN+rVV10 relaxation of a slab in our DFT code, 3 runs (36 to 120 atoms): 132 to 365 s each on 16 vCPUs (AMD EPYC, Intel Xeon).", "r²SCAN+rVV10 single point of a slab in our DFT code, 3 runs (36 to 120 atoms): 38 to 227 s each on 16 vCPUs (AMD EPYC, Intel Xeon)."]}